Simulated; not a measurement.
{"material": "amorphous Si₁₆Te₅₇.₁Se₂₆.₉", "family": "chalcogenide glasses", "design": {"Ge": 0, "As": 0, "Sb": 0, "Si": 16, "Ga": 0, "chalcogens": {"Te": 68, "Se": 32}}, "nominal_atomic_percent": {"Si": 16, "Te": 57.12, "Se": 26.88}, "method": "One small cell of this glass, which a learned potential quenched from the melt. r²SCAN-D3 in the DFT code relaxed the atoms without spin, in a cell whose volume the potential had set, and HSE06 was run on the result. A gap lies between a cell's highest filled and lowest empty levels at Γ. The gap without tail states leaves about four orbitals per hundred atoms out of each band. The formation energy is from the elements' crystals, with no correction. The quench is many orders of magnitude faster than any real melt's, and the glass has no hydrogen or pores, so a deposited film may be denser or lighter. This composition may crystallise or unmix when it is really melted. In tests r²SCAN-D3 lowered the potential's resting cells by 20 to 75 meV/atom, so the potential's structures are approximate.", "check_against_measurements": "None of these values has been checked against measurements.", "atoms_in_the_cell": {"Se": 22, "Si": 13, "Te": 47}, "shows_crystalline_order": false, "formation_energy_ev_per_atom": -0.079, "r2scan_gap_ev": 0.509, "r2scan_gap_without_tail_states_ev": 1.215, "hse06_gap_ev": 0.723, "hse06_gap_without_tail_states_ev": 1.628, "relaxation": {"converged": true, "steps": 31, "energy_change_ev": -2.688, "largest_force_left_ev_per_angstrom": 0.052}, "structure_from_the_learned_potential": {"cubic_cell_side_angstrom": 14.262, "positions_angstrom": {"Se": [[2.644, 5.973, 5.691], [11.455, 5.688, 10.749], [14.115, 0.291, 9.162], [12.392, 4.397, 0.057], [3.785, 3.858, 11.015], [5.802, 13.605, 7.252], [3.54, 0.141, 9.931], [7.261, 0.276, 2.521], [1.906, 4.375, 2.469], [13.245, 5.902, 4.282], [0.468, 8.87, 6.381], [8.541, 11.061, 2.001], [4.067, 10.188, 6.532], [8.939, 12.451, 5.501], [5.49, 12.124, 3.667], [7.34, 10.299, 8.292], [0.523, 4.684, 11.427], [1.438, 1.345, 12.466], [7.309, 9.1, 4.661], [5.123, 1.323, 13.224], [13.786, 5.429, 7.813], [0.608, 2.799, 5.357]], "Si": [[13.602, 6.035, 10.022], [7.716, 12.379, 7.438], [7.568, 11.288, 4.077], [4.66, 12.266, 5.791], [8.904, 13.284, 1.593], [13.818, 8.1, 4.424], [1.441, 14.103, 10.765], [1.224, 6.876, 7.233], [12.636, 4.212, 12.058], [1.61, 2.289, 3.368], [3.53, 1.669, 11.632], [6.165, 9.281, 6.628], [1.019, 4.884, 4.507]], "Te": [[0.912, 7.393, 0.356], [12.449, 7.052, 0.235], [10.496, 1.783, 13.839], [4.187, 10.623, 10.923], [10.417, 2.197, 4.511], [3.886, 8.482, 12.665], [11.126, 13.809, 2.671], [7.831, 5.497, 4.234], [5.899, 6.855, 7.315], [1.261, 8.839, 2.692], [12.739, 12.716, 12.55], [9.655, 6.357, 2.316], [9.666, 4.51, 6.017], [5.694, 3.45, 9.366], [2.625, 7.459, 9.241], [1.205, 12.853, 1.552], [6.126, 11.987, 12.322], [12.009, 1.829, 11.492], [5.273, 3.519, 2.039], [0.154, 12.386, 7.812], [10.66, 7.978, 6.624], [8.584, 5.29, 0.043], [9.05, 13.697, 13.357], [12.193, 10.374, 13.993], [4.325, 13.281, 14.074], [7.818, 2.854, 11.0], [4.888, 5.558, 0.143], [7.86, 2.638, 1.433], [8.253, 6.709, 8.813], [4.556, 9.706, 0.803], [11.647, 1.007, 6.654], [0.187, 8.394, 10.338], [3.772, 1.068, 3.721], [6.71, 6.997, 11.137], [5.388, 7.408, 2.102], [0.966, 11.8, 11.671], [13.028, 11.41, 2.219], [0.079, 1.064, 1.789], [8.904, 10.55, 11.452], [11.236, 10.309, 7.984], [13.039, 13.178, 5.485], [9.083, 1.773, 8.736], [2.522, 13.54, 5.486], [8.999, 13.341, 9.418], [11.442, 9.534, 10.597], [11.557, 9.195, 4.216], [8.469, 8.114, 12.921]]}}, "structure_relaxed_by_dft": {"cubic_cell_side_angstrom": 14.262, "positions_angstrom": {"Se": [[2.745, 5.887, 5.601], [11.485, 6.039, 10.487], [14.204, 0.859, 9.258], [12.139, 4.937, 14.15], [3.891, 3.762, 10.526], [5.761, 13.152, 7.26], [3.521, 14.218, 10.062], [7.28, 0.396, 2.988], [1.903, 4.103, 2.465], [13.42, 5.89, 4.259], [0.525, 8.845, 6.411], [8.639, 11.291, 2.012], [4.143, 9.78, 6.345], [8.929, 12.186, 5.505], [5.462, 11.955, 3.6], [7.472, 9.874, 8.167], [0.297, 4.589, 11.339], [1.585, 1.598, 12.513], [7.331, 8.897, 4.396], [5.336, 1.552, 13.01], [13.97, 5.437, 7.775], [0.625, 2.699, 5.421]], "Si": [[13.697, 6.148, 9.935], [7.726, 12.015, 7.458], [7.556, 11.138, 4.02], [4.614, 11.929, 5.724], [8.97, 13.605, 1.962], [13.922, 8.119, 4.426], [1.36, 0.068, 10.835], [1.387, 6.859, 7.168], [12.344, 4.444, 11.922], [1.566, 2.024, 3.43], [3.619, 1.729, 11.513], [6.288, 8.972, 6.448], [1.111, 4.73, 4.512]], "Te": [[0.949, 7.49, 0.409], [12.539, 7.493, 13.982], [9.3, 2.55, 13.932], [4.262, 10.741, 10.903], [10.893, 2.359, 4.615], [4.06, 8.42, 12.443], [11.21, 0.135, 2.829], [8.416, 5.63, 4.727], [5.99, 6.54, 7.231], [1.36, 8.939, 2.748], [12.348, 13.314, 12.669], [10.366, 5.662, 2.75], [9.531, 4.222, 6.787], [5.723, 2.875, 8.955], [2.83, 7.395, 9.162], [0.991, 12.711, 1.701], [6.057, 11.965, 12.569], [11.272, 2.235, 11.529], [5.139, 3.391, 2.331], [13.949, 12.725, 8.246], [10.719, 8.014, 6.534], [8.256, 5.636, 0.998], [9.062, 14.006, 13.715], [11.785, 10.941, 13.936], [4.642, 13.677, 14.199], [8.129, 2.749, 10.451], [4.983, 4.866, 0.038], [7.939, 2.885, 2.24], [8.294, 6.312, 8.7], [5.272, 9.365, 0.452], [11.344, 0.717, 6.801], [0.486, 8.419, 10.279], [3.678, 0.676, 3.732], [6.604, 6.974, 11.154], [4.209, 7.06, 1.626], [0.536, 12.151, 11.748], [12.792, 11.586, 2.178], [0.251, 1.066, 1.529], [9.077, 10.479, 11.4], [11.507, 10.412, 7.739], [13.377, 13.44, 5.606], [8.61, 1.469, 8.05], [2.48, 13.243, 5.675], [8.916, 13.144, 9.346], [11.633, 9.913, 10.37], [11.647, 9.206, 4.235], [8.519, 8.025, 12.716]]}}, "run_times": ["a learned potential's quench at 0.5 K/ps in LAMMPS, 4 melts to a run, 4 runs (399 to 401 atoms): 5,799 to 6,095 s each on 4 vCPUs (AMD EPYC).", "a learned potential's quench of 6 small cells in LAMMPS (81 atoms): 254 s on 4 vCPUs (AMD EPYC).", "r²SCAN-D3 relaxation, 6 runs (79 to 82 atoms): 278 to 534 s each on 16 vCPUs (AMD EPYC).", "r²SCAN-D3 single point, 6 runs (79 to 82 atoms): 10 to 19 s each on 16 vCPUs (AMD EPYC).", "HSE06 single point, 6 runs (79 to 82 atoms): 35 to 66 s each on 16 vCPUs (AMD EPYC)."]}